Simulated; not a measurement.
{"property": "energy of slip along a plane", "host": "Mo", "host_structure": "bcc", "slip": "slip by 1/2[1 -1 1] on (1 1 0)", "condition": "−3% of normal strain", "series": ["The slip by 1/2[1 -1 1] on (1 1 0) in bcc Mo, by normal strain"], "definition": "It's the generalised stacking-fault energy: the excess over the perfect crystal, for each unit of area, as the crystal above a plane slips on that below. Its highest value is the unstable fault energy, and isn't a dislocation's Peierls barrier. On the straight path the atoms and the cell relax only along the normal. Its second half mirrors its first. No atom relaxes along the vector, and the plane keeps its smallest cell, so a lower route may exist. The strain lies along the normal, with the plane's lattice held. Every functional's energy is at r²SCAN's constant normal stress, and counts the work done against that, which is most of the strain's effect, so their agreement on it says little.", "method": "r²SCAN, with plane waves and PAW, in a leaning periodic cell of 10 atoms with no vacuum, and one slip plane in its 22 Å. The learned potential PET-MAD mapped 121 shifts, up to 1.0 Å to either side of the straight path, in the unstrained neutral crystal. It found no route over 4% lower, and r²SCAN's top fell by under 2% when it was shaken and freed sideways. The plane waves faded out smoothly about a cutoff of 450 eV, with Gaussian smearing of 0.2 eV, and energies are taken to zero width. It was relaxed on 17×17×2 (generalised) k-points, and its energy is on 32×32×4 (generalised). The DFT code's search for lower electronic states ran on each final structure, and included magnetic ones. PBEsol, RPBE and LDA repeated the highest points as single points on r²SCAN's structures, at 300, 300 and 300 eV. The structures were scaled by 0.993 for PBEsol, 1.008 for RPBE and 0.988 for LDA, which brings the pure host to that functional's own volume. There is no spin–orbit coupling, and no vibration or temperature. Neighbours are listed out to 3.33 Å, or to 1.22 times the nearest one's distance if that is more.", "known_errors": "The energy of slip hasn't been checked against measurements. Cells half as long again moved six curves' tops by 0.3% on average. A search on a wider grid, with about four times the points, found no lower unbroken path for any of 20 curves drawn at random. The effect of strain or of carriers hasn't been checked against measurements.", "geometry_r2SCAN": {"vector_in_the_printed_cells_ang": [0.91, -2.573, 0.0], "its_length_ang": 2.729, "gap_between_the_atomic_planes_ang": 2.161}, "straight_path": {"highest_energy_mJ_per_m2": {"r2SCAN": 1780, "PBEsol": 1709, "RPBE": 1598, "LDA": 1711}, "agreement": "The methods agree on the sign. They span 182, or 11% of their mean size.", "its_share_of_the_vector": 0.5, "steepest_slope_r2SCAN_GPa": 22.33, "curve_r2SCAN": {"share_of_the_vector": [0.1, 0.2, 0.3, 0.4, 0.5], "energy_mJ_per_m2": [270, 849, 1370, 1683, 1780], "restoring_stress_GPa": [17.97, 21.73, 15.5, 7.3, 0.0], "expansion_along_the_normal_ang": [0.02, 0.07, 0.12, 0.14, 0.14], "shortest_distance_across_the_plane_ang": ["Mo–Mo 2.62", "Mo–Mo 2.63", "Mo–Mo 2.65", "Mo–Mo 2.67", "Mo–Mo 2.71"]}, "at_the_highest_point_r2SCAN": {"on_the_coarser_mesh_mJ_per_m2": 1788, "nearest_inequivalent_atoms": [{"element": "Mo", "height_ang": -5.47, "neighbours_ang": "2 Mo at 2.669, 2 Mo at 2.676, 4 Mo at 2.729, 2 Mo at 3.100, 2 Mo at 3.106, 2 Mo at 3.151", "bader_charge_e": 0.0}, {"element": "Mo", "height_ang": -3.32, "neighbours_ang": "2 Mo at 2.662, 2 Mo at 2.669, 4 Mo at 2.729, 2 Mo at 3.093, 2 Mo at 3.100, 2 Mo at 3.151", "bader_charge_e": 0.0}, {"element": "Mo", "height_ang": -1.17, "neighbours_ang": "2 Mo at 2.662, 2 Mo at 2.711, 4 Mo at 2.729, 2 Mo at 3.093, 2 Mo at 3.151", "bader_charge_e": -0.01}], "cell_ang": [[2.729, 0.0, 0.0], [-0.91, 2.573, 0.0], [0.455, -1.286, 21.751]], "atoms_ang": ["Mo 0.910 1.286 1.012", "Mo 0.000 0.000 3.170", "Mo 0.910 1.286 5.334", "Mo 0.000 0.000 7.489", "Mo 0.910 1.286 9.635", "Mo -0.455 1.286 11.977", "Mo 1.364 0.000 14.122", "Mo -0.455 1.286 16.278", "Mo 1.364 0.000 18.441", "Mo -0.455 1.286 20.600"]}}, "perfect_crystal_r2SCAN": {"space_group": "Im-3m (229)", "unstrained_cell_to_which_the_indices_refer": {"a_ang": 3.151, "b_ang": 3.151, "c_ang": 3.151, "alpha": 90.0, "beta": 90.0, "gamma": 90.0}, "bulk_modulus_at_fixed_shape_and_sites_GPa": 272, "stress_xx_yy_zz_GPa_tension_positive": [-6.7, -6.1, -14.1], "atoms": [{"element": "Mo", "neighbours_ang": "4 Mo at 2.674, 4 Mo at 2.729, 4 Mo at 3.104, 2 Mo at 3.151", "bader_charge_e": 0.0}]}, "run_times": ["r²SCAN relaxation of the perfect crystal, in the DFT code (1 atoms): 13 s on 8 vCPUs (AMD EPYC).", "a search of paths of slip on the learned potential PET-MAD (6 atoms): 33 s on 16 vCPUs (AMD EPYC).", "r²SCAN single points of the perfect crystal, in the DFT code (10 atoms): 89 s on 8 vCPUs (AMD EPYC).", "r²SCAN relaxations and single points along a slip, in the DFT code, 2 runs (10 atoms): 251 to 920 s each on 16 vCPUs (AMD EPYC).", "PBEsol search for the perfect crystal's volume, in the DFT code (1 atoms): 5 s on 8 vCPUs (AMD EPYC).", "PBEsol single points on r²SCAN's structures, in the DFT code (10 atoms): 50 s on 16 vCPUs (AMD EPYC).", "RPBE search for the perfect crystal's volume, in the DFT code (1 atoms): 6 s on 8 vCPUs (AMD EPYC).", "RPBE single points on r²SCAN's structures, in the DFT code (10 atoms): 67 s on 16 vCPUs (AMD EPYC).", "LDA search for the perfect crystal's volume, in the DFT code (1 atoms): 5 s on 8 vCPUs (AMD EPYC).", "LDA single points on r²SCAN's structures, in the DFT code (10 atoms): 50 s on 16 vCPUs (AMD EPYC)."]}